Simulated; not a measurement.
{"formula": "BaYZn4", "space_group": "P6/mmm", "property": "Bader charges", "method": {"name": "r²SCAN, with Bader's analysis of the density", "program": "our DFT code", "known_error": "In our tests on over 100 crystals, our DFT code's and VASP's mean charges of an element differed by 0.01 e in the median, and by about 0.3 e at most, in perchlorates, where our DFT code's match a calculation with all the electrons."}, "notes": ["A Bader charge is not an oxidation state: in a salt it's usually smaller, and in an alloy it also counts how the atoms share the space.", "Our own script averages the atoms' charges, and gives any maximum of the density on a bond between two like atoms of a non-metal or metalloid to those atoms.", "Electrons between the atoms, as in an electride, count as an atom's unless the density has a maximum there."], "values": {"mean_charges_e": {"Ba": 1.23, "Y": 1.58, "Zn": -0.7}, "mean_basin_volumes_Å3": {"Ba": 31.3, "Y": 16.1, "Zn": 24.0}}, "structure": {"cell": {"a": 4.569, "c": 7.928}, "sites": [["Ba", "1a", 0, 0, 0], ["Y", "1b", 0, 0, 0.5], ["Zn", "4h", "1/3", "2/3", 0.3172]], "relaxed_in": "r²SCAN", "starting_structure": "a guess, made by putting other elements into another crystal's structure, and relaxing or resizing it with learned potentials"}, "ground_state": {"method": "r²SCAN", "program": "our DFT code", "energy_above_hull_meV_per_atom": 0, "magnetic_order": "none"}, "run_times": {"this_property": ["Our DFT code, r²SCAN single point with Bader charges (6 atoms, 847 k-points): 12 s on 4 vCPUs (AMD EPYC)."]}}